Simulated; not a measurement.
{"material": "I-42m Zr₃GeO₈(001) on I4/mmm CsAuCl₃(001)", "family": "junctions of semiconductors and insulators", "design": {"substrate": "CsAuCl3", "film": "Zr3GeO8", "fit": 1}, "method": "One abrupt interface between two stoichiometric slabs in vacuum, at 0 K, with the film strained to the substrate. Indices are on the axes of each space group's standard setting. Each crystal was relaxed beforehand in r²SCAN+rVV10 in VASP. The learned potential PET-MAD ranked its faces and endings, and with D3 chose the arrangement, and but for magnetic metals and some other magnets set the film's thinning and inner displacements and each slab's far face, which DFT holds as they are. r²SCAN+rVV10 in our DFT code (PAW, 480 eV, dipole correction) relaxed up to 6 Å on each side of the interface, and the same atoms of each slab alone, for up to three pairs of endings. The values are those of the pair with the highest work of separation less the cost of its two cuts, which is the potential's less what the bare slabs gain in DFT. Band edges are those of the unstrained bulk crystals in HSE06, plus any spin–orbit shift from r²SCAN in VASP, lined up by the atoms' potentials in each slab's middle, and followed to the interface along any field there.", "check_against_measurements": {"summary": "The valence offsets were compared with published measurements on 103 pairs, whatever face was measured, and the conduction offsets on 40, many of them derived from measured gaps. They were 0.91 and 0.93 eV off (root mean square). Half of the valence offsets were within 0.38 eV, but 19 missed by over 1 eV, and the worst by 3.9 eV. Sorted afterwards, those with a face that is said to be made neutral by a partly filled plane, or with a warning of a field, did no better than predicting no change, and those with a gap of over 6 eV were about 1.2 eV off. The work and the dipole are unchecked. About a fifth of the library was added after this comparison: most of its magnets, ordered alloys and semimetals, every crystal of over 24 atoms, and those with Pr, Nd or a noble gas.", "properties": {"valence offset": {"bar": "missed, with a mean error in a change of 0.92 eV, against a bar of 0.35 and 1.76 for predicting no change", "least_change_taken_as_resolved": "0.95 eV"}, "conduction offset": {"bar": "missed, with a mean error in a change of 0.70 eV, against a bar of 0.35 and 1.42 for predicting no change", "least_change_taken_as_resolved": "0.95 eV"}}}, "known_limit": "Our DFT code often warns that a k-mesh, which is shifted off Γ, lacks the crystal's symmetry. For 107 bulk crystals with that warning, the HSE06 gaps were within 0.1 eV of VASP's. Its effect on the slabs is untested.", "warnings": ["Nothing tests how far the two crystals would react in time, or whether this interface could be grown. Other faces, endings or oxygen contents can give very different values."], "caution": "Some of these results are doubtful; see the notes after them.", "substrate": {"formula": "CsAuCl3", "space_group": "I4/mmm", "lattice_lengths_A": [7.327, 7.327, 10.779], "face": "(001)", "cells_in_the_ending": 1, "outer_planes_before_relaxing": "Cs, Cl at 0.4 Å, Au₂Cl₄ at 2.7 Å (the cut goes through a plane of Cs₂, and leaves it partly filled, with Cs)", "on_the_relaxed_bare_face": "each element's outermost atom lies at a depth of 0.0 Å for Cl, 0.2 Å for Cs and 2.3 Å for Au", "hse06_gap_eV": 0.84, "r2scan_rvv10_gap_without_spin_orbit_coupling_eV": 0.47, "spin_orbit_coupling_included": true, "bare_ionisation_energy_eV": 5.01, "bare_electron_affinity_eV": 4.17}, "film": {"formula": "Zr3GeO8", "space_group": "I-42m", "lattice_lengths_A": [5.009, 5.009, 10.454], "face": "(001)", "cells_in_the_ending": 1, "outer_planes_before_relaxing": "O₂, ZrGe at 0.9 Å, O₂ at 1.9 Å, O₂ at 2.6 Å", "on_the_relaxed_bare_face": "each element's outermost atom lies at a depth of 0.0 Å for O, 0.6 Å for Ge and 0.9 Å for Zr", "note": "The lattice lengths are the unstrained crystal's, and the bare levels the strained film's.", "hse06_gap_eV": 5.72, "r2scan_rvv10_gap_without_spin_orbit_coupling_eV": 4.58, "spin_orbit_coupling_included": true, "bare_ionisation_energy_eV": 8.68, "bare_electron_affinity_eV": 2.97}, "fit": "2 cells of Zr₃GeO₈(001) on 1 of CsAuCl₃(001), with [110] along [100], in 53.7 Å² and 146 atoms; the film is strained by +3.4% and +3.4% in the plane and −1.9% along its normal", "values": {"valence_offset_eV": -2.24, "conduction_offset_eV": 2.63, "work_of_separation_J_per_m2": 0.29, "shortest_distance_across_A": 2.94, "interface_dipole_eV": 1.42, "alignment": "straddling (type I), with the lower conduction edge in CsAuCl₃ and the higher valence edge in CsAuCl₃"}, "standard_errors": {"work_of_separation_J_per_m2": 0.01, "valence_offset_eV": 0.06, "conduction_offset_eV": 0.06, "interface_dipole_eV": 0.01, "shortest_distance_across_A": 0.07}, "definitions": {"valence_offset_eV": "The film's valence edge less the substrate's.", "conduction_offset_eV": "The film's conduction edge less the substrate's.", "work_of_separation_J_per_m2": "The energy to part the interface into two relaxed slabs, with the film still strained.", "shortest_distance_across_A": "The shortest distance between an atom of the substrate and one of the film.", "interface_dipole_eV": "How far joining raises the film's levels against the substrate's, from where a common vacuum level puts them.", "standard_errors": "Rough allowances for tied endings, a field in a slab, charge in r²SCAN's bands or a semimetal's gap on the k-mesh. They aren't statistical, and leave out the method's own error."}, "search": ["the learned potential PET-MAD, with D3's dispersion, relaxed 32 placings of 2 pairs of endings, and has a work of separation of 0.28 J/m² for this one", "CsAuCl₃ ends, before relaxing and in one cell of its face, in Cs, Cl at 0.4 Å, Au₂Cl₄ at 2.7 Å (the cut goes through a plane of Cs₂, and leaves it partly filled, with Cs)", "Zr₃GeO₈ ends, before relaxing and in one cell of its face, in O₂, ZrGe at 0.9 Å, O₂ at 1.9 Å, O₂ at 2.6 Å"], "other_endings": ["in the same DFT with Zr₃GeO₈ ending in O₂, Zr₂ at 1.0 Å, O₂ at 1.9 Å, O₂ at 2.6 Å, which ranks 0.02 J/m² behind: valence offset −2.37 eV, conduction offset +2.51 eV, dipole +1.40 eV and work of separation 0.28 J/m², with a bare ionisation energy of 8.78 eV for Zr₃GeO₈ and O–Cl nearest across (its joined cell's furthest atom, of Cs, moved 0.64 Å; less sure, for a field in a slab)", "another pair of endings ties with the first, in this ranking or in the potential's alone, so its values could have come first"], "bonding": "shortest distance across 2.94 Å (Zr–Cl, the film's atom first); contacts within 1.17 times their covalent radii and 0.7 Å of both atoms' shortest: Zr–Cl 1.9 per nm² at 2.94 Å, O–Cs 5.6 per nm² at 3.16–3.60 Å, Ge–Cs 1.9 per nm² at 3.39 Å", "structure": {"cell_A": [[7.327, 0.0, 0.0], [0.0, 7.327, 0.0], [0.0, 0.0, 61.44]], "symbols": "Cs Cl Au Au Cl Cl Cl Cl Cl Cs Cs Cl Au Au Cl Cl Cl Cl Cl Cs Cs Cl Au Au Cl Cl Cl Cl Cl Cs Cs Cl Au Au Cl Cl Cl Cl Cl Cs Cs Cl Au Au Cl Cl Cl Cl Cl Cs O O Zr Zr O O O O Zr Ge O O O O Zr Zr O O O O Zr Ge O O O O Zr Zr O O O O Zr Ge O O O O Zr Zr O O O O Zr Ge O O O O Zr Zr O O O O Zr Ge O O O O Zr Zr O O O O Zr Ge O O O O Zr Zr O O O O Zr Ge O O O O Zr Zr O O O O Zr Ge O O", "substrate_atoms": 50, "positions_from_the_learned_potential_A": [[3.67, 7.32, 6.91], [0.0, 7.33, 6.7], [0.01, 7.33, 9.01], [3.67, 3.66, 9.14], [5.33, 5.32, 9.16], [2.01, 2.0, 9.16], [2.0, 5.32, 9.15], [5.33, 2.0, 9.16], [0.01, 7.32, 11.34], [0.0, 3.66, 11.8], [3.67, 7.32, 11.86], [3.66, 3.66, 12.21], [3.66, 3.66, 14.52], [0.0, 0.0, 14.52], [1.66, 1.66, 14.52], [5.66, 5.66, 14.52], [5.66, 1.66, 14.52], [1.66, 5.66, 14.52], [3.66, 3.66, 16.83], [3.66, 0.0, 17.22], [0.0, 3.66, 17.22], [7.33, 7.33, 17.6], [0.0, 0.0, 19.91], [3.66, 3.66, 19.91], [5.33, 5.33, 19.91], [2.0, 2.0, 19.91], [2.0, 5.33, 19.91], [5.33, 2.0, 19.91], [0.0, 0.0, 22.22], [0.0, 3.66, 22.61], [3.66, 0.0, 22.61], [3.66, 3.66, 22.99], [3.66, 3.66, 25.3], [0.0, 0.0, 25.3], [1.66, 1.66, 25.3], [5.66, 5.66, 25.3], [5.66, 1.66, 25.3], [1.66, 5.66, 25.3], [3.66, 3.66, 27.61], [3.66, 0.02, 27.97], [7.32, 3.67, 28.03], [7.31, 0.07, 28.56], [7.3, 0.09, 30.88], [3.64, 3.69, 30.67], [5.32, 5.32, 30.54], [1.98, 2.05, 30.69], [1.96, 5.33, 30.52], [5.29, 2.05, 30.69], [7.28, 7.33, 33.23], [3.64, 7.19, 32.79], [3.95, 3.15, 54.74], [3.95, 6.58, 54.74], [5.78, 3.04, 53.83], [2.12, 3.03, 53.83], [2.51, 1.21, 53.0], [5.4, 1.2, 53.0], [3.96, 3.31, 52.15], [3.95, 6.42, 52.15], [3.96, 1.2, 51.3], [3.96, 4.87, 51.26], [6.06, 1.2, 50.37], [1.86, 1.21, 50.37], [3.95, 7.12, 49.64], [3.96, 2.62, 49.64], [2.13, 3.04, 48.71], [5.79, 3.04, 48.71], [6.21, 1.21, 47.78], [1.7, 1.2, 47.78], [3.97, 6.99, 47.08], [3.93, 2.74, 47.08], [3.96, 4.87, 46.15], [3.96, 1.2, 46.15], [2.42, 1.18, 45.22], [5.5, 1.22, 45.22], [3.95, 3.46, 44.51], [3.96, 6.28, 44.51], [5.79, 3.04, 43.58], [2.13, 3.04, 43.59], [2.54, 1.21, 42.66], [5.36, 1.2, 42.66], [3.97, 3.33, 41.95], [3.93, 6.4, 41.95], [3.96, 1.2, 41.02], [3.96, 4.87, 41.02], [6.07, 1.12, 40.14], [1.84, 1.23, 40.11], [3.91, 7.17, 39.34], [3.97, 2.64, 39.35], [2.15, 3.15, 38.52], [5.74, 3.25, 38.4], [6.01, 1.35, 37.58], [1.44, 1.39, 37.59], [3.52, 7.11, 36.63], [3.61, 2.98, 36.74], [3.64, 5.04, 36.04], [3.6, 1.42, 35.81], [1.99, 1.46, 35.05], [5.2, 1.4, 35.06], [0.29, 6.82, 54.74], [0.29, 2.92, 54.74], [2.12, 6.7, 53.83], [5.78, 6.7, 53.83], [6.17, 4.87, 53.0], [1.74, 4.87, 53.0], [0.3, 6.98, 52.15], [0.29, 2.76, 52.15], [0.3, 4.87, 51.3], [0.29, 1.2, 51.26], [2.39, 4.86, 50.37], [5.52, 4.88, 50.37], [0.29, 3.46, 49.64], [0.3, 6.28, 49.64], [5.79, 6.7, 48.71], [2.13, 6.7, 48.71], [2.54, 4.87, 47.78], [5.36, 4.86, 47.78], [0.31, 3.33, 47.08], [0.27, 6.4, 47.08], [0.3, 1.2, 46.15], [0.29, 4.87, 46.15], [6.08, 4.85, 45.22], [1.83, 4.89, 45.22], [0.29, 7.12, 44.51], [0.3, 2.62, 44.51], [2.13, 6.7, 43.58], [5.79, 6.7, 43.59], [6.21, 4.87, 42.66], [1.7, 4.86, 42.66], [0.31, 6.99, 41.95], [0.27, 2.74, 41.95], [0.3, 4.87, 41.02], [0.29, 1.2, 41.02], [2.39, 4.76, 40.17], [5.5, 4.88, 40.12], [0.24, 3.51, 39.32], [0.29, 6.32, 39.32], [5.82, 6.84, 38.48], [2.08, 6.94, 38.43], [2.31, 5.02, 37.65], [5.12, 5.05, 37.62], [7.15, 3.44, 36.52], [7.23, 6.62, 36.59], [7.31, 1.36, 35.9], [7.25, 5.05, 35.64], [5.52, 5.07, 35.02], [1.65, 5.02, 35.07]], "relaxed_positions_A": [[3.67, 7.32, 6.91], [0.0, 7.33, 6.7], [0.01, 7.33, 9.01], [3.67, 3.66, 9.14], [5.33, 5.32, 9.16], [2.01, 2.0, 9.16], [2.0, 5.32, 9.15], [5.33, 2.0, 9.16], [0.01, 7.32, 11.34], [0.0, 3.66, 11.8], [3.67, 7.32, 11.86], [3.66, 3.66, 12.21], [3.66, 3.66, 14.52], [0.0, 0.0, 14.52], [1.66, 1.66, 14.52], [5.66, 5.66, 14.52], [5.66, 1.66, 14.52], [1.66, 5.66, 14.52], [3.66, 3.66, 16.83], [3.66, 0.0, 17.22], [0.0, 3.66, 17.22], [7.33, 7.33, 17.6], [0.0, 0.0, 19.91], [3.66, 3.66, 19.91], [5.33, 5.33, 19.91], [2.0, 2.0, 19.91], [2.0, 5.33, 19.91], [5.33, 2.0, 19.91], [0.0, 0.0, 22.22], [0.0, 3.66, 22.61], [3.66, 0.0, 22.61], [3.66, 3.66, 22.99], [3.66, 3.66, 25.3], [0.0, 0.0, 25.3], [1.66, 1.66, 25.3], [5.66, 5.66, 25.3], [5.66, 1.66, 25.3], [1.66, 5.66, 25.3], [3.66, 3.66, 27.61], [3.65, 0.01, 27.96], [7.32, 3.66, 28.01], [7.31, 0.05, 28.58], [7.3, 0.06, 30.91], [3.64, 3.67, 30.65], [5.32, 5.29, 30.55], [1.99, 2.03, 30.68], [1.97, 5.3, 30.54], [5.3, 2.03, 30.69], [7.28, 7.31, 33.26], [3.64, 7.19, 32.77], [3.96, 3.15, 54.7], [3.96, 6.58, 54.7], [5.79, 3.04, 53.79], [2.13, 3.04, 53.79], [2.52, 1.21, 52.96], [5.41, 1.2, 52.95], [3.97, 3.32, 52.1], [3.96, 6.42, 52.11], [3.97, 1.2, 51.25], [3.97, 4.87, 51.22], [6.07, 1.2, 50.33], [1.87, 1.21, 50.33], [3.96, 7.12, 49.6], [3.97, 2.62, 49.6], [2.14, 3.04, 48.67], [5.8, 3.04, 48.67], [6.22, 1.21, 47.74], [1.71, 1.2, 47.74], [3.98, 6.99, 47.03], [3.94, 2.74, 47.03], [3.97, 4.87, 46.11], [3.97, 1.2, 46.11], [2.43, 1.19, 45.18], [5.51, 1.23, 45.18], [3.96, 3.46, 44.47], [3.97, 6.28, 44.47], [5.8, 3.04, 43.54], [2.14, 3.04, 43.54], [2.55, 1.21, 42.62], [5.38, 1.2, 42.62], [3.98, 3.33, 41.91], [3.94, 6.4, 41.91], [3.97, 1.2, 40.98], [3.97, 4.87, 40.98], [6.08, 1.12, 40.1], [1.85, 1.24, 40.08], [3.92, 7.17, 39.3], [3.97, 2.65, 39.31], [2.15, 3.16, 38.47], [5.75, 3.26, 38.36], [6.02, 1.36, 37.54], [1.43, 1.39, 37.56], [3.52, 7.13, 36.6], [3.61, 2.99, 36.71], [3.63, 5.05, 35.99], [3.6, 1.44, 35.77], [1.98, 1.48, 35.02], [5.2, 1.42, 35.03], [0.3, 6.82, 54.7], [0.3, 2.92, 54.7], [2.13, 6.7, 53.79], [5.79, 6.7, 53.79], [6.18, 4.87, 52.96], [1.75, 4.87, 52.95], [0.31, 6.98, 52.1], [0.3, 2.76, 52.11], [0.31, 4.87, 51.25], [0.31, 1.2, 51.22], [2.4, 4.86, 50.33], [5.53, 4.88, 50.33], [0.3, 3.46, 49.6], [0.31, 6.28, 49.6], [5.8, 6.7, 48.67], [2.14, 6.7, 48.67], [2.55, 4.87, 47.74], [5.38, 4.86, 47.74], [0.32, 3.33, 47.03], [0.28, 6.4, 47.03], [0.31, 1.2, 46.11], [0.3, 4.87, 46.11], [6.09, 4.85, 45.18], [1.84, 4.89, 45.18], [0.3, 7.12, 44.47], [0.31, 2.62, 44.47], [2.14, 6.7, 43.54], [5.8, 6.7, 43.54], [6.22, 4.87, 42.62], [1.71, 4.86, 42.62], [0.32, 6.99, 41.91], [0.28, 2.74, 41.91], [0.31, 4.87, 40.98], [0.3, 1.2, 40.98], [2.4, 4.76, 40.13], [5.52, 4.88, 40.09], [0.24, 3.51, 39.28], [0.3, 6.33, 39.29], [5.83, 6.84, 38.44], [2.08, 6.95, 38.38], [2.32, 5.03, 37.62], [5.11, 5.06, 37.59], [7.15, 3.46, 36.48], [7.24, 6.63, 36.57], [7.31, 1.37, 35.85], [7.25, 5.06, 35.6], [5.52, 5.08, 35.01], [1.65, 5.04, 35.05]], "largest_force_eV_per_A": 0.04}, "notes_on_the_results": {"warnings": ["CsAuCl₃'s bare levels, and so the dipole, are those of its partly filled plane, and may be far from a real surface's. So may the line-up, where the crystals hardly bond.", "In the slab of Zr₃GeO₈, the elements' potentials have shifted from the bulk's by amounts that differ by 0.43 eV, and their mean places its edges."]}, "run_times": ["structure search with the learned potential PET-MAD and D3 (146 atoms): 512 s on 16 vCPUs (AMD EPYC).", "r²SCAN+rVV10 potentials and edges of a bulk crystal in our DFT code, 2 runs (10 to 12 atoms): 8 to 9 s each on 16 vCPUs (AMD EPYC, Intel Xeon).", "HSE06 band edges of a bulk crystal in our DFT code, 2 runs (10 to 12 atoms): 12 to 13 s each on 16 vCPUs (AMD EPYC).", "r²SCAN+rVV10 relaxation of a slab in our DFT code, 5 runs (50 to 146 atoms): 26 to 662 s each on 16 vCPUs (AMD EPYC, Intel Xeon).", "r²SCAN+rVV10 single point of a slab in our DFT code, 5 runs (50 to 146 atoms): 42 to 284 s each on 16 vCPUs (AMD EPYC, Intel Xeon)."]}